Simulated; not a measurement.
{"material": "R-3m RbLuO₂(10-11) on R-3 TiNb₃O₆(10-11)", "family": "junctions of semiconductors and insulators", "design": {"substrate": "TiNb3O6", "film": "RbLuO2", "fit": 1}, "method": "One abrupt interface between two stoichiometric slabs in vacuum, at 0 K, with the film strained to the substrate. Indices are on the axes of each space group's standard setting. Each crystal was relaxed beforehand in r²SCAN+rVV10 in VASP. The learned potential PET-MAD ranked its faces and endings, and with D3 chose the arrangement, and but for magnetic metals and some other magnets set the film's thinning and inner displacements and each slab's far face, which DFT holds as they are. r²SCAN+rVV10 in our DFT code (PAW, 480 eV, dipole correction) relaxed up to 6 Å on each side of the interface, and the same atoms of each slab alone, for up to three pairs of endings. The values are those of the pair with the highest work of separation less the cost of its two cuts, which is the potential's less what the bare slabs gain in DFT. Band edges are those of the unstrained bulk crystals in HSE06, plus any spin–orbit shift from r²SCAN in VASP, lined up by the atoms' potentials in each slab's middle, and followed to the interface along any field there.", "check_against_measurements": {"summary": "The valence offsets were compared with published measurements on 103 pairs, whatever face was measured, and the conduction offsets on 40, many of them derived from measured gaps. They were 0.91 and 0.93 eV off (root mean square). Half of the valence offsets were within 0.38 eV, but 19 missed by over 1 eV, and the worst by 3.9 eV. Sorted afterwards, those with a face that is said to be made neutral by a partly filled plane, or with a warning of a field, did no better than predicting no change, and those with a gap of over 6 eV were about 1.2 eV off. The work and the dipole are unchecked. About a fifth of the library was added after this comparison: most of its magnets, ordered alloys and semimetals, every crystal of over 24 atoms, and those with Pr, Nd or a noble gas.", "properties": {"valence offset": {"bar": "missed, with a mean error in a change of 0.92 eV, against a bar of 0.35 and 1.76 for predicting no change", "least_change_taken_as_resolved": "0.95 eV"}, "conduction offset": {"bar": "missed, with a mean error in a change of 0.70 eV, against a bar of 0.35 and 1.42 for predicting no change", "least_change_taken_as_resolved": "0.95 eV"}}}, "known_limit": "Where our DFT code holds a lanthanide's 4f shell in the core, it uses pslibrary's PAW files with an added f projector. That projector was set by agreement with VASP, so a repeat in VASP isn't wholly independent.", "warnings": ["The 4f electrons of Lu are held in the core, as for a trivalent atom, by pslibrary's PAW files with an added f projector that was set by agreement with VASP.", "Nothing tests how far the two crystals would react in time, or whether this interface could be grown. Other faces, endings or oxygen contents can give very different values."], "caution": "Some of these results are doubtful; see the notes after them.", "substrate": {"formula": "TiNb3O6", "space_group": "R-3", "lattice_lengths_A": [7.904, 7.904, 14.392], "face": "(10-11)", "cells_in_the_ending": 1, "outer_planes_before_relaxing": "O, O at 0.5 Å, TiNbO at 0.9 Å, O₂ at 1.5 Å", "on_the_relaxed_bare_face": "each element's outermost atom lies at a depth of 0.0 Å for O, 0.8 Å for Nb and 1.2 Å for Ti", "hse06_gap_eV": 1.35, "r2scan_rvv10_gap_without_spin_orbit_coupling_eV": 0.72, "spin_orbit_coupling_included": true, "bare_ionisation_energy_eV": 4.94, "bare_electron_affinity_eV": 3.59}, "film": {"formula": "RbLuO2", "space_group": "R-3m", "lattice_lengths_A": [3.366, 3.366, 19.334], "face": "(10-11)", "cells_in_the_ending": 2, "outer_planes_before_relaxing": "Rb, O₂ at 0.6 Å, Lu₂ at 1.4 Å, O₂ at 2.2 Å", "on_the_relaxed_bare_face": "each element's outermost atom lies at a depth of 0.0 Å for Rb, 1.4 Å for O and 2.3 Å for Lu", "note": "The lattice lengths are the unstrained crystal's, and the bare levels the strained film's.", "hse06_gap_eV": 5.17, "r2scan_rvv10_gap_without_spin_orbit_coupling_eV": 4.17, "spin_orbit_coupling_included": true, "bare_ionisation_energy_eV": 3.83, "bare_electron_affinity_eV": -1.34}, "fit": "2 cells of RbLuO₂(10-11) on 1 of TiNb₃O₆(10-11), with [1-210] along [1-10-1], in 42.0 Å² and 136 atoms; the film is strained by −0.2% and −4.1% in the plane and +1.1% along its normal", "values": {"valence_offset_eV": -2.64, "conduction_offset_eV": 1.18, "work_of_separation_J_per_m2": 2.26, "shortest_distance_across_A": 1.82, "interface_dipole_eV": -3.75, "alignment": "straddling (type I), with the lower conduction edge in TiNb₃O₆ and the higher valence edge in TiNb₃O₆"}, "standard_errors": {"valence_offset_eV": 0.06, "conduction_offset_eV": 0.06, "interface_dipole_eV": 0.06}, "definitions": {"valence_offset_eV": "The film's valence edge less the substrate's.", "conduction_offset_eV": "The film's conduction edge less the substrate's.", "work_of_separation_J_per_m2": "The energy to part the interface into two relaxed slabs, with the film still strained.", "shortest_distance_across_A": "The shortest distance between an atom of the substrate and one of the film.", "interface_dipole_eV": "How far joining raises the film's levels against the substrate's, from where a common vacuum level puts them.", "standard_errors": "Rough allowances for tied endings, a field in a slab, charge in r²SCAN's bands or a semimetal's gap on the k-mesh. They aren't statistical, and leave out the method's own error."}, "search": ["the learned potential PET-MAD, with D3's dispersion, relaxed 32 placings, and has a work of separation of 2.28 J/m² for this one", "TiNb₃O₆ ends, before relaxing and in one cell of its face, in O, O at 0.5 Å, TiNbO at 0.9 Å, O₂ at 1.5 Å", "RbLuO₂(10-11) is made neutral by a partly filled outer plane, and ends, before relaxing and in 2 cells of its face, in Rb, O₂ at 0.6 Å, Lu₂ at 1.4 Å, O₂ at 2.2 Å"], "other_endings": [], "bonding": "shortest distance across 1.82 Å (O–Ti, the film's atom first); contacts within 1.17 times their covalent radii and 0.7 Å of both atoms' shortest: O–Ti 2.4 per nm² at 1.82 Å, O–Nb 2.4 per nm² at 2.16 Å, Lu–O 4.8 per nm² at 2.34–2.35 Å, Rb–O 11.9 per nm² at 2.72–3.06 Å, Rb–Nb 4.8 per nm² at 3.36–3.41 Å", "structure": {"cell_A": [[6.621, 0.0, 0.0], [1.904, 6.342, 0.0], [0.0, 0.0, 60.48]], "symbols": "O O Nb Ti O O O Nb Nb O O Nb Nb O O O Ti Nb O O O O Nb Ti O O O Nb Nb O O Nb Nb O O O Ti Nb O O O O Nb Ti O O O Nb Nb O O Nb Nb O O O Ti Nb O O O O Nb Ti O O O Nb Nb O O Nb Nb O O O Ti Nb O O Rb O O Lu Lu O O Rb Rb O O Lu Lu O O Rb Rb O O Lu Lu O O Rb Rb O O Lu Lu O O Rb Rb O O Lu Lu O O Rb Rb O O Lu Lu O O Rb Rb O O Lu Lu O O Rb", "substrate_atoms": 80, "positions_from_the_learned_potential_A": [[1.63, 0.92, 7.4], [4.37, 2.26, 7.85], [2.3, 2.57, 8.16], [5.23, 3.79, 8.6], [7.02, 3.34, 8.4], [3.22, 4.38, 8.77], [5.48, 5.67, 8.87], [1.66, 0.12, 9.17], [4.21, 1.13, 9.63], [6.37, 0.59, 9.77], [5.06, 3.03, 10.31], [7.21, 2.46, 10.36], [3.05, 3.52, 10.75], [7.78, 4.29, 11.07], [3.46, 5.62, 11.24], [4.44, 0.36, 11.56], [8.09, 6.03, 11.69], [2.52, 1.01, 11.81], [0.47, 1.51, 12.19], [3.21, 2.82, 12.65], [8.21, 5.67, 13.53], [2.44, 0.65, 14.0], [0.38, 1.14, 14.36], [3.35, 2.49, 14.49], [5.1, 1.82, 14.58], [1.32, 2.89, 14.94], [3.63, 4.23, 15.13], [1.69, 5.0, 15.45], [4.24, 6.04, 15.84], [6.37, 5.48, 15.97], [3.15, 1.6, 16.4], [5.28, 1.04, 16.53], [1.2, 2.08, 16.91], [5.89, 2.85, 17.24], [1.57, 4.19, 17.43], [4.42, 5.26, 17.79], [6.17, 4.59, 17.87], [2.51, 5.94, 18.01], [5.18, 0.09, 18.36], [1.31, 1.41, 18.84], [6.31, 4.26, 19.71], [2.44, 5.58, 20.18], [7.0, 6.07, 20.54], [1.44, 1.07, 20.68], [3.19, 0.41, 20.76], [6.04, 1.48, 21.12], [1.72, 2.82, 21.31], [6.41, 3.59, 21.63], [2.33, 4.62, 22.02], [4.46, 4.07, 22.15], [1.25, 0.18, 22.58], [5.28, 5.96, 22.71], [5.92, 0.66, 23.1], [3.99, 1.43, 23.42], [6.29, 2.77, 23.61], [2.52, 3.84, 23.97], [4.27, 3.18, 24.05], [7.23, 4.52, 24.19], [5.18, 5.01, 24.55], [7.93, 6.33, 25.02], [4.4, 2.84, 25.89], [7.16, 4.16, 26.36], [5.11, 4.65, 26.73], [8.06, 5.99, 26.85], [3.19, 5.33, 26.96], [4.16, 0.04, 27.33], [6.43, 1.38, 27.48], [4.5, 2.17, 27.81], [7.06, 3.19, 28.17], [2.58, 2.68, 28.37], [7.88, 5.08, 28.79], [3.41, 4.54, 28.89], [5.92, 5.56, 29.32], [2.15, 0.02, 29.75], [4.37, 1.32, 29.81], [7.25, 2.36, 30.05], [2.42, 1.85, 30.39], [5.34, 3.08, 30.35], [3.35, 3.66, 30.81], [6.22, 4.71, 31.19], [4.97, 1.86, 53.08], [6.58, 0.59, 51.38], [3.37, 0.57, 51.39], [3.58, 5.98, 50.5], [6.89, 5.89, 50.43], [5.19, 4.61, 49.73], [1.93, 4.63, 49.72], [6.8, 2.51, 49.39], [3.48, 2.51, 49.38], [1.68, 0.34, 48.47], [4.99, 0.33, 48.44], [5.23, 5.39, 47.64], [1.93, 5.4, 47.64], [6.88, 4.17, 46.84], [3.57, 4.17, 46.83], [1.82, 2.04, 46.19], [5.13, 2.04, 46.19], [5.26, 6.22, 45.55], [1.95, 6.22, 45.55], [6.9, 5.0, 44.74], [3.59, 5.0, 44.74], [1.92, 3.77, 43.92], [5.23, 3.77, 43.92], [3.46, 1.61, 43.28], [6.77, 1.61, 43.28], [6.9, 5.8, 42.64], [3.59, 5.8, 42.64], [1.92, 4.57, 41.82], [5.23, 4.57, 41.82], [3.56, 3.35, 41.0], [6.87, 3.35, 41.0], [5.09, 1.19, 40.36], [1.78, 1.19, 40.36], [1.91, 5.37, 39.72], [5.22, 5.37, 39.72], [3.55, 4.15, 38.91], [6.86, 4.15, 38.91], [5.19, 2.93, 38.09], [1.88, 2.93, 38.09], [6.73, 0.77, 37.45], [3.42, 0.77, 37.45], [3.57, 4.97, 36.79], [6.89, 4.98, 36.79], [5.22, 3.73, 36.01], [1.91, 3.74, 35.99], [6.88, 2.52, 35.12], [3.54, 2.48, 35.16], [1.77, 0.32, 34.37], [5.04, 0.34, 34.33], [5.22, 4.51, 33.96], [1.96, 4.52, 33.83], [6.85, 3.44, 33.1], [3.61, 3.29, 33.12], [2.08, 1.86, 32.19], [5.32, 2.18, 32.32], [8.47, 6.23, 31.37]], "relaxed_positions_A": [[1.63, 0.92, 7.4], [4.37, 2.26, 7.85], [2.3, 2.57, 8.16], [5.23, 3.79, 8.6], [7.02, 3.34, 8.4], [3.22, 4.38, 8.77], [5.48, 5.67, 8.87], [1.66, 0.12, 9.17], [4.21, 1.13, 9.63], [6.37, 0.59, 9.77], [5.06, 3.03, 10.31], [7.21, 2.46, 10.36], [3.05, 3.52, 10.75], [7.78, 4.29, 11.07], [3.46, 5.62, 11.24], [4.44, 0.36, 11.56], [8.09, 6.03, 11.69], [2.52, 1.01, 11.81], [0.47, 1.51, 12.19], [3.21, 2.82, 12.65], [8.21, 5.67, 13.53], [2.44, 0.65, 14.0], [0.38, 1.14, 14.36], [3.35, 2.49, 14.49], [5.1, 1.82, 14.58], [1.32, 2.89, 14.94], [3.63, 4.23, 15.13], [1.69, 5.0, 15.45], [4.24, 6.04, 15.84], [6.37, 5.48, 15.97], [3.15, 1.6, 16.4], [5.28, 1.04, 16.53], [1.2, 2.08, 16.91], [5.89, 2.85, 17.24], [1.57, 4.19, 17.43], [4.42, 5.26, 17.79], [6.17, 4.59, 17.87], [2.51, 5.94, 18.01], [5.18, 0.09, 18.36], [1.31, 1.41, 18.84], [6.31, 4.26, 19.71], [2.44, 5.58, 20.18], [7.0, 6.07, 20.54], [1.44, 1.07, 20.68], [3.19, 0.41, 20.76], [6.04, 1.48, 21.12], [1.72, 2.82, 21.31], [6.41, 3.59, 21.63], [2.33, 4.62, 22.02], [4.46, 4.07, 22.15], [1.25, 0.18, 22.58], [5.28, 5.96, 22.71], [5.92, 0.66, 23.1], [3.99, 1.43, 23.42], [6.29, 2.77, 23.61], [2.52, 3.84, 23.97], [4.27, 3.18, 24.05], [7.23, 4.52, 24.19], [5.18, 5.01, 24.55], [7.93, 6.33, 25.02], [4.4, 2.84, 25.89], [7.17, 4.16, 26.36], [5.11, 4.65, 26.73], [8.07, 6.0, 26.85], [3.21, 5.35, 26.96], [4.16, 0.04, 27.32], [6.45, 1.39, 27.47], [4.5, 2.16, 27.81], [7.07, 3.19, 28.17], [2.59, 2.68, 28.37], [7.89, 5.1, 28.78], [3.42, 4.54, 28.89], [5.92, 5.55, 29.31], [2.14, 0.0, 29.76], [4.38, 1.33, 29.8], [7.26, 2.36, 30.06], [2.42, 1.82, 30.38], [5.34, 3.08, 30.35], [3.34, 3.65, 30.8], [6.22, 4.71, 31.18], [4.95, 1.83, 53.01], [6.57, 0.57, 51.31], [3.36, 0.55, 51.32], [3.56, 5.95, 50.43], [6.88, 5.87, 50.35], [5.17, 4.59, 49.66], [1.92, 4.61, 49.64], [6.79, 2.49, 49.32], [3.47, 2.49, 49.31], [1.67, 0.32, 48.4], [4.98, 0.3, 48.37], [5.22, 5.37, 47.57], [1.92, 5.37, 47.57], [6.87, 4.15, 46.76], [3.56, 4.15, 46.76], [1.8, 2.01, 46.12], [5.12, 2.01, 46.12], [5.25, 6.2, 45.48], [1.94, 6.2, 45.48], [6.89, 4.97, 44.66], [3.58, 4.97, 44.66], [1.9, 3.75, 43.85], [5.22, 3.75, 43.85], [3.44, 1.59, 43.21], [6.75, 1.59, 43.21], [6.88, 5.77, 42.56], [3.57, 5.77, 42.56], [1.9, 4.55, 41.75], [5.21, 4.55, 41.75], [3.54, 3.32, 40.93], [6.85, 3.32, 40.93], [5.08, 1.17, 40.29], [1.77, 1.17, 40.29], [1.9, 5.35, 39.65], [5.21, 5.35, 39.65], [3.54, 4.13, 38.83], [6.85, 4.13, 38.83], [5.18, 2.9, 38.02], [1.87, 2.9, 38.02], [6.72, 0.74, 37.37], [3.41, 0.74, 37.37], [3.55, 4.93, 36.75], [6.87, 4.94, 36.74], [5.2, 3.71, 35.97], [1.89, 3.72, 35.95], [6.86, 2.53, 35.07], [3.53, 2.48, 35.11], [1.74, 0.31, 34.36], [5.01, 0.34, 34.28], [5.19, 4.5, 33.93], [1.95, 4.5, 33.8], [6.81, 3.46, 33.08], [3.59, 3.28, 33.1], [2.12, 1.82, 32.18], [5.32, 2.2, 32.32], [8.47, 6.24, 31.39]], "largest_force_eV_per_A": 0.075}, "notes_on_the_results": {"warnings": ["The slab of RbLuO₂ carries a field, by which its levels are put 0.39 eV lower at the interface than in its middle. The values are less sure for that.", "In the slab of RbLuO₂, the elements' potentials have shifted from the bulk's by amounts that differ by 0.36 eV, and their mean places its edges.", "Alone, the slab of RbLuO₂ has states deep in its gap, as a face that isn't fully reconstructed does. Its bare levels, the dipole and the work may therefore be far from a real surface's, and so may the line-up where the crystals hardly bond."]}, "run_times": ["structure search with the learned potential PET-MAD and D3 (136 atoms): 411 s on 16 vCPUs (AMD EPYC).", "r²SCAN+rVV10 potentials and edges of a bulk crystal in our DFT code (20 atoms): 7 s on 16 vCPUs (AMD EPYC).", "HSE06 band edges of a bulk crystal in our DFT code (20 atoms): 40 s on 60 vCPUs (AMD EPYC).", "r²SCAN+rVV10 potentials and edges of a bulk crystal in our DFT code (4 atoms): 2 s on 16 vCPUs (AMD EPYC).", "HSE06 band edges of a bulk crystal in our DFT code (4 atoms): 14 s on 16 vCPUs (AMD EPYC).", "r²SCAN+rVV10 relaxation of a slab in our DFT code, 2 runs (56 to 136 atoms): 405 to 9,393 s each on 16 vCPUs (Intel Xeon).", "r²SCAN+rVV10 single point of a slab in our DFT code, 2 runs (56 to 136 atoms): 131 to 2,858 s each on 16 vCPUs (Intel Xeon).", "r²SCAN+rVV10 relaxation of a slab in our DFT code (80 atoms): 219 s on 16 vCPUs (AMD EPYC).", "r²SCAN+rVV10 single point of a slab in our DFT code (80 atoms): 63 s on 16 vCPUs (AMD EPYC)."]}